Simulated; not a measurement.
{"film": "amorphous InGaZnO₄ of low density (5.53 g/cm³)", "defect": "one F in place of an O", "method": "Plane-wave PAW DFT in our DFT code, at the one k-point (¼, ¼, ¼) and at the film's own fixed lattice. r²SCAN found the structures, with the middle of a smooth cutoff at 330 eV in the searches and then at 540 eV. HSE06, DD-PBE0 and HISS are single points at those structures, at 510 eV. DD-PBE0 has 1/ε∞ = 0.292 of exact exchange, by the film's calculated ε∞, and HISS is a double range-separated hybrid. An even number of electrons was relaxed without spin, and then tested for a lower magnetic state in r²SCAN, but not in the hybrids. \"HSE06, relaxed\" is no single point, but has each structure converged again in HSE06. At each charge DFT relaxed starting structures about the site. Where a first round of those gave a form of the wanted sort, with an even number of electrons, a learned potential proposed more. The lowest form of that sort was taken, which needn't be the lowest in the cell. Where hops were searched, it then settled, step by step, into any lower minimum that it reaches with its charge kept, either over less than 0.2 eV or, if that minimum is no hop away, by a way no higher than its lowest hop. The film wasn't annealed about it. At +1 it's the ion F⁻ at the chosen O's site, or within 2.5 Å of it. At −1, r²SCAN searched for a form that traps two further electrons on metals, of which one lies within 4.2 Å of that site or of the ion. Where there is none, or the level (+1/−1) lies over the conduction edge, it's a shallow donor as far as this search shows, and any such trap is at most metastable. Its starts had the ion at or beside its site, so that form and level are for an ion that has had no time to diffuse away. Parting into a neutral vacancy and a distant ion is often lower, and is estimated apart, where both were calculated. That adds the vacancy's formation energy to that of the added ion that is its cell's lowest in r²SCAN, with no interaction or barrier. Charge 0 wasn't searched, since all three traps of one electron that we tested gave it to the band in a larger cell. A hop moves the defect by over 1.5 Å, or changes which anions are bonded to each other. It keeps its charge all the way, and in r²SCAN has a barrier back of at least 0.15 eV. Ways on which the charge leaves for a band weren't aimed at, and don't count. A move of under 2.5 Å counts only if the ion both loses a metal and gains one. Changing places with an O was hardly searched. A hop may only cross the void that it's in, and leaving that can take several times as much, so the lowest doesn't show how mobile it is. Its hops were aimed at places between the film's atoms. Most leave its own site vacant, though an O may move in. Those by way of a second vacancy, which may be far lower, weren't searched. A hop's barrier is r²SCAN's highest saddle over the start, with no zero-point energy or correction for images. Where it has several, those within 0.1 eV of that one were tested too, and some lower ones, as where its prefactor is large. Its rate adds the waiting time over any of them that lengthens the wait by a quarter or more in some method. An untested one may still be the slowest. A rate is along that one way, and counts no time in any minimum but the start. A hop's end may fall further. A single hop may be undone, so these aren't the activation energies of diffusion. Rates are from harmonic transition-state theory with quantum modes and no thermal expansion, times Skodje and Truhlar's tunnelling factor for a parabolic barrier. A prefactor is one saddle's rate divided by exp(−barrier/kT), so it includes the zero-point energy, which the barrier leaves out. Every method's rate has r²SCAN's prefactor, in which any other mode within 15 cm⁻¹ of zero counts as 15. A hop is a site's lowest of its sort in r²SCAN, even where the defect would sooner ionise. A site has no value where none of that sort was converged, and may have none where its search suggests a lower one, so those that have one needn't be typical. Nor has it one in a method in which the hop is shallow, with a filled level at its start or a counted saddle over the conduction edge or within 0.3 eV of it. Of a site's hops that end with the same sort of bonds among anions, only the lowest counts, and none does where a lower way was left unjoined. Two sites that lead to one form and hop count once. Each quantity is over the sites that have it in all the methods shown, if there are at least four, and a method that lacks over a fifth of its sites isn't shown. Any groups are by the metals about the defect's anion at the start.", "film's_making": "The film is modelled by 8 cubic, periodic and stoichiometric cells of 168 atoms, with no surface and no hydrogen of their own. A learned potential cooled each from a melt, at 10 K/ps from 1,900 to 700 K, in a swollen box that it then released, which left it less dense, with wider voids. r²SCAN relaxed the cells to zero pressure, though a cube keeps a shear stress of about 1 GPa, and aged them: it put a vacancy (neutral, and +2) or a proton at each O, or a hydride beside each metal atom, relaxed, undid that and relaxed again, and kept any form that was over 0.04 eV lower with no O–O or metal–metal bond. A wider search can still find lower ones. A sputtered or ALD film isn't made so, and its structure may differ.", "known_errors": {"hops": "At 14 sites of seven such defects in two compositions, r²SCAN's search was repeated with about twice the starts and paths. Two, of F and Cl in an O's place, found lower starts and hadn't ended. Of the others' 14 lowest barriers, eight stayed within 0.05 eV, and six fell, by 3 to 23%, so a lower hop is often missed. Converged again in cells four times as large, in r²SCAN at the lower cutoff, 13 barriers moved by 0.06 eV (root mean square; 4% of their mean), and one of them by about 20%. Another, which moves 26 atoms, didn't converge there. At the same structures, 94 r²SCAN barriers, none of them O₂'s, differed in VASP by 0.05 eV (root mean square; 4% of their mean), and the oxide ion's by 9%. Against the RPA at the same structures, 131 barriers of F, Cl, N₂ and the oxide ion differed by 8% in r²SCAN, 4% in HSE06, 5% in DD-PBE0 and 14% in HISS (root mean squares, over their mean of 1.3 eV). These defects' prefactors weren't tested, and nor was the harmonic approximation."}, "lab_check": {"hops": "We know of no measured barrier or rate that is surely this defect's, so these values are unchecked."}, "density_g/cm³": 5.53, "sites": "16 in 8 cells, each an O that was chosen at random, apart from its cell's others", "of_which_are_in_a_lower_form_of_their_cell,_to_which_the_defect_led,_and_needn't_be_typical": 2, "sites_at_which_a_hop_was_found,_by_charge": {"+1": 16}, "the barrier of the lowest hop found at charge +1 (F moves to another place), in eV": {"sites": 12, "mean": {"r²SCAN": 1.37, "HSE06": 1.42, "DD-PBE0": 1.46, "HISS": 1.56}, "standard_deviation": {"r²SCAN": 0.51, "HSE06": 0.57, "DD-PBE0": 0.59, "HISS": 0.67}, "least": {"r²SCAN": 0.71, "HSE06": 0.8, "DD-PBE0": 0.81, "HISS": 0.82}, "most": {"r²SCAN": 2.47, "HSE06": 2.7, "DD-PBE0": 2.8, "HISS": 3.13}, "note": "Those that have it needn't be typical."}, "log10 of the rate per second of the lowest hop found at charge +1 (F moves to another place), at 100 °C": {"sites": 9, "mean": {"r²SCAN": -6.8, "HSE06": -7.9, "DD-PBE0": -8.5, "HISS": -10.1, "HSE06, relaxed": -8.0}, "standard_deviation": {"r²SCAN": 6.9, "HSE06": 7.4, "DD-PBE0": 7.7, "HISS": 8.8, "HSE06, relaxed": 7.5}}, "log10 of the rate per second of the lowest hop found at charge +1 (F moves to another place), at 250 °C": {"sites": 9, "mean": {"r²SCAN": -1.1, "HSE06": -1.9, "DD-PBE0": -2.3, "HISS": -3.5, "HSE06, relaxed": -1.9}, "standard_deviation": {"r²SCAN": 4.8, "HSE06": 5.2, "DD-PBE0": 5.4, "HISS": 6.2, "HSE06, relaxed": 5.2}}, "log10 of the rate per second of the lowest hop found at charge +1 (F moves to another place), at 400 °C": {"sites": 9, "mean": {"r²SCAN": 2.1, "HSE06": 1.5, "DD-PBE0": 1.2, "HISS": 0.2, "HSE06, relaxed": 1.4}, "standard_deviation": {"r²SCAN": 3.7, "HSE06": 4.0, "DD-PBE0": 4.1, "HISS": 4.7, "HSE06, relaxed": 4.0}}}